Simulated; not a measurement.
{"property": "nucleation of a metal on a surface: a small cluster", "metal": "W", "atoms": 3, "substrate": "bare InP(110)", "series": ["W clusters on bare InP(110), by the number of atoms", "Clusters of 3 atoms on bare InP(110), by the metal", "Clusters of 3 W atoms, by the substrate"], "slab": "The slab was cut from the bulk crystal, with 5 atomic layers and a bare, relaxed back. The lowest 2 are held. Its cell has 60 atoms.", "method": "Plane-wave PAW DFT, with a dipole correction, a 2×2 k-mesh shifted off Γ and 0.03 eV of Gaussian smearing, from which the energies are extrapolated to none. r²SCAN+rVV10 (cutoff 450 eV) chose the structures. PBEsol (420 eV) and rev-vdW-DF2 (420 eV) relaxed those again wherever they give a value, with no wider search. All are on r²SCAN+rVV10's lattice. In the DFT code each final energy had a search for lower electronic states with collinear spins, which doesn't try every magnetic order. There is no spin–orbit, zero-point or thermal term, and no vibrations were calculated. The free atom is in each method's lowest state, which needn't be the real atom's.", "search": "The learned potentials PET-MAD-S v1.6.0 and PET-OMat-S v1.0.0 (with D3) and a third one relaxed 594 random, grown and altered starts, some of them as deep as the lone adatom, and any that split or came within 4.3 Å of its periodic image was dropped. r²SCAN+rVV10 at 450 eV on a 1×1 k-mesh shifted off Γ began to relax 12 of their low structures, and went on with 4, of which 2 had the full settings. A potential also chose some of the relaxations' steps, but every structure here ends on DFT's own forces (at most 0.06 eV/Å, or 0.08 in the other relaxed methods). The lone adatom was relaxed from a structure that another search had found.", "definitions": "On the learned potentials most of this metal's clusters break bonds of this surface, so flat and heaped ones aren't compared. The energies are of the lowest structure that was met by relaxing clusters onto the surface, and include any reaction, so the binding against free atoms is only a lower bound. A positive binding is a gain.", "known_errors": "This method missed our own marks against measurements. In r²SCAN+rVV10, dimers' binding on metals had a median error of 47% (0.09 eV; always guessing the measured median gives 34%), too strong in 6 of 14, with the right sign in 10 of 11 changes over 0.1 eV. Lone atoms' binding, nearly all on metals, had a median error of 26% (0.53 eV; always guessing the measured median gives 15%), too strong in 21 of 26, with the right sign in 48 of 62 changes over 0.1 eV. Whether the flat cluster of six is the lower gave the observed wetting in 50 of 59 pairs, and wrongly said 'wets' in 9 and 'does not wet' in 0, while guessing that metals alone are wetted gets 50. No nitride, silica or passivated face was among these. A search of twice the effort from another seed, on 5 random pairs of this sort, ended over 0.1 eV lower for 3 of 10 structures and as much higher for 1 (by at most 0.6 eV, or 4% of that one's binding against free atoms).", "doubts": ["Some of these results are doubtful; see the notes after them."], "energies_eV": {"binding per atom, against lone adatoms": {"r²SCAN+rVV10": 0.96, "PBEsol": 0.91, "rev-vdW-DF2": 0.93}, "energy per atom over the bulk metal": {"r²SCAN+rVV10": 1.99, "PBEsol": 1.69, "rev-vdW-DF2": 1.5}, "binding per atom, against free atoms": {"r²SCAN+rVV10": 6.36, "PBEsol": 7.46, "rev-vdW-DF2": 7.23}}, "agreement_on_the_sign": {"binding per atom, against lone adatoms": "all 3 methods agree"}, "structures_in_r²SCAN+rVV10": {"surface_cell_ang": [[12.49, 0.0], [0.0, 11.77]], "lowest": {"shape": "planar", "distances_between_neighbours_ang": [2.47, 2.47, 3.1], "each_atom's_nearest_in_the_slab_ang": ["P 2.39, P 2.41, P 2.42, P 2.58", "P 2.49, P 2.53, P 2.60, In 2.68, P 2.84", "P 2.34, P 2.40, P 2.42, P 2.57"], "heights_over_the_clean_slab's_highest_atom_but_H_ang": [-2.41, -2.2, -2.4], "slab_bonds_parted": {"In–P": 8}, "largest_move_of_a_slab_atom_but_H_ang": 3.95, "bader_charge_e": 2.49, "atoms'_Hirshfeld_moments_muB": [0.7, -0.1, 0.6], "moment_of_the_cell_muB": 2.0, "highest_filled_and_lowest_empty_level_on_the_mesh_from_the_vacuum_eV": [-4.07, -3.81], "binding_within_the_cluster_lifted_off_and_frozen_eV": 6.39, "binding_of_that_frozen_cluster_to_the_slab_eV": 12.69, "distance_to_its_periodic_image_ang": 9.4, "atoms_from_its_middle_ang": ["W 1.54 0.66 -0.07", "W 0.02 -1.27 0.14", "W -1.56 0.61 -0.06"], "nearest_slab_atoms_ang": ["P -1.76 -0.73 1.85", "P 1.77 -0.76 1.83", "P -0.04 2.46 0.15", "P 1.98 -0.89 -1.88", "P -2.04 -0.90 -1.90", "P -3.89 1.69 -0.05", "P 3.87 1.77 0.04", "P -0.04 -3.87 0.21", "In -0.05 -2.65 -2.16", "In -0.08 -2.87 2.90"]}}, "lone_adatom": {"binding_against_the_free_atom_eV": {"r²SCAN+rVV10": 5.4, "PBEsol": 6.55, "rev-vdW-DF2": 6.3}, "in_r²SCAN+rVV10": {"each_atom's_nearest_in_the_slab_ang": ["P 2.32, P 2.34, P 2.35, P 2.37"], "heights_over_the_clean_slab's_highest_atom_but_H_ang": [-2.34], "slab_bonds_parted": {"In–P": 2}, "largest_move_of_a_slab_atom_but_H_ang": 3.42, "bader_charge_e": 0.94, "atoms'_Hirshfeld_moments_muB": [0.0], "moment_of_the_cell_muB": 0.0, "highest_filled_and_lowest_empty_level_on_the_mesh_from_the_vacuum_eV": [-4.22, -3.8]}}, "free_atom's_unpaired_electrons": {"r²SCAN+rVV10": 6.0, "PBEsol": 6.0, "rev-vdW-DF2": 6.0, "HSE06+D3(BJ)": 6.0}, "bulk_metal_cohesive_energy_eV": {"r²SCAN+rVV10": 8.35, "PBEsol": 9.14, "rev-vdW-DF2": 8.73}, "clean_slab_in_r²SCAN+rVV10": {"band_edges_from_the_vacuum_on_a_2x2_mesh_through_Gamma_eV": [-5.41, -4.07]}, "other_runs": "Those of the lone adatom, the clean slab and the other references are in this pair's record of two atoms, and each smaller cluster's in its own.", "notes_on_the_results": {"doubts": ["The lone adatom lies 2.3 Å below the slab's highest atom but H, and so in the surface or a hollow of it.", "An atom of the lowest cluster of 2 lies 2.2 Å below the slab's highest atom but H, and so in the surface or a hollow of it.", "Under the lowest cluster, a slab atom over 4.5 Å away moved by 3.5 Å, so its energy may include a change of the surface itself.", "An atom of the lowest cluster lies 2.4 Å below the slab's highest atom but H, and so in the surface or a hollow of it.", "The cluster that the energies use lies wholly beneath the slab's top layer, so they say nothing of how the metal binds to this surface or wets it.", "On the learned potentials, bonds of the slab parted under 75% of the clusters of four that were let down on it. Such structures are many, so a lower one may well have been missed, for the lone adatom too.", "The program questioned the state or energy of the lowest cluster of 2 in HSE06+D3(BJ) (dispersion_reference_change)."]}, "run_times": ["relaxations with a learned potential, and not DFT, 2 runs (63 atoms): 9 to 26 s each on one shared H100.", "search for a cluster's structures on the learned potential PET-MAD-S v1.6.0 (63 atoms): 610 s on 8 vCPUs (Intel Xeon).", "search for a cluster's structures on the learned potential PET-OMat-S v1.0.0 (63 atoms): 559 s on 8 vCPUs (Intel Xeon).", "r²SCAN+rVV10 points of a first look at a cluster, in the DFT code, 2 runs (63 atoms): 333 to 365 s each on 8 vCPUs (AMD EPYC, Intel Xeon).", "r²SCAN+rVV10 points of a first look at a cluster (first steps chosen on PET-MAD-S v1.6.0, corrected to them), in the DFT code, 3 runs (63 atoms): 595 to 1,206 s each on 8 vCPUs (Intel Xeon).", "r²SCAN+rVV10 points of a first look at a cluster (first steps chosen on PET-OMat-S v1.0.0, corrected to them), in the DFT code, 3 runs (63 atoms): 435 to 616 s each on 8 vCPUs (AMD EPYC, Intel Xeon).", "r²SCAN+rVV10 points that relax a cluster (first steps chosen on PET-MAD-S v1.6.0, corrected to them), in the DFT code, 2 runs (63 atoms): 109 to 179 s each on 8 vCPUs (Intel Xeon).", "r²SCAN+rVV10 points that relax a cluster (first steps chosen on PET-OMat-S v1.0.0, corrected to them), in the DFT code (63 atoms): 196 s on 8 vCPUs (AMD EPYC).", "r²SCAN+rVV10 points that relax a cluster, with the search for lower states (first steps chosen on PET-MAD-S v1.6.0, corrected to them), in the DFT code (63 atoms): 289 s on 16 vCPUs (AMD EPYC).", "search for a cluster's structures at the lone adatom's depth, on the learned potential PET-MAD-S v1.6.0 (63 atoms): 234 s on 16 vCPUs (AMD EPYC).", "search for a cluster's structures at the lone adatom's depth, on the learned potential PET-OMat-S v1.0.0 (63 atoms): 147 s on 16 vCPUs (AMD EPYC).", "r²SCAN+rVV10 points of a first look at a cluster (first steps chosen on PET-MAD-S v1.6.0, corrected to them), in the DFT code, 2 runs (63 atoms): 33 to 34 s each on one H100.", "r²SCAN+rVV10 points of a first look at a cluster (first steps chosen on PET-OMat-S v1.0.0, corrected to them), in the DFT code, 2 runs (63 atoms): 24 to 25 s each on one H100.", "r²SCAN+rVV10 points that relax a cluster (first steps chosen on PET-OMat-S v1.0.0, corrected to them), in the DFT code (63 atoms): 30 s on one H100.", "r²SCAN+rVV10 points that relax a cluster, with the search for lower states (first steps chosen on PET-OMat-S v1.0.0, corrected to them), in the DFT code (63 atoms): 37 s on one H100.", "PBEsol points that relax a cluster, with the search for lower states (first steps chosen on PET-OMat-S v1.0.0, corrected to them), in the DFT code (63 atoms): 33 s on one H100.", "rev-vdW-DF2 points that relax a cluster, with the search for lower states (first steps chosen on PET-OMat-S v1.0.0, corrected to them), in the DFT code (63 atoms): 44 s on one H100.", "r²SCAN+rVV10 single points of a cluster lifted off its slab, with the search for lower states, in the DFT code (3 atoms): 23 s on one H100."]}